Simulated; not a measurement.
{"formula": "Mn2P", "space_group": "P4/nmm", "property": "altermagnetism and spin splitting", "method": {"name": "r²SCAN", "program": "dft", "known_error": "Its classing of a given order agreed with a second analysis for all 137 antiferromagnets in our tests, so it is as sure as the calculated order and structure."}, "notes": ["The remaining notes are on the crystal's structure and ground state.", "r²SCAN can give a metal moments that are too large, or that the real one lacks, and can choose the wrong order.", "r²SCAN's large moments on Mn made several metals' volumes over 5% too large in our tests."], "structure": {"origin_choice": 2, "cell": {"a": 3.575, "c": 5.98}, "sites": [["Mn", "2a", 0.75, 0.25, 0], ["Mn", "2c", 0.25, 0.25, 0.3511], ["P", "2c", 0.25, 0.25, 0.7426]], "relaxed_in": "r²SCAN", "starting_structure": "a guess, made by putting other elements into a known structure and scaling its cell"}, "values": {"is_altermagnet": false, "largest_spin_moment_within_a_sphere_μB": 3.45}, "measured": ["Measured on Mn2P (hexagonal, P-62m): ordered moment 0.02 μB (for Mn, 4.2 K, Mn I site).", "Measured on Mn2P (hexagonal, P-62m): ordered moment 1.68 μB (for Mn, 4.2 K, Mn II site)."], "ground_state": {"method": "r²SCAN", "program": "dft", "energy_above_hull_meV_per_atom": 0, "magnetic_order": "antiferromagnetic"}, "notes_on_the_results": {"notes": ["In the calculated order, spins are parallel out to 2.53 Å, and opposed in all of the Mn1–Mn2 pairs at 2.76 Å and in all of the Mn2–Mn2 pairs at 3.09 Å. An element's sites are numbered as they come in the structure. The real crystal's pattern can be another.", "It isn't an altermagnet, since a translation takes one spin's atoms to the other's, which makes the two spins' bands the same at every k-point. None of the orders that were searched is one."]}}